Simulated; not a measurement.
{"title": "Ordered monolayers of R–PO(OH)₂ (R = ethyl) on bare AlN(10-10)", "method": "Plane-wave PAW DFT in VASP 6.6.1, at 0 K with no vibrations. rev-vdW-DF2 relaxed the structures, and r²SCAN+rVV10, optB88-vdW and BEEF-vdW are single points on those. The three vdW-DFs use VASP's recommended PAW datasets at 500 eV, and r²SCAN+rVV10 harder ones at 600 eV. The single points have real-space projectors, a dipole correction and on a metal a finer mesh of k-points than the relaxations. Smearing is Gaussian, of 0.15 eV on a metal and otherwise 0.03, and energies are extrapolated to none. At each density, rigid molecules with extended chains were packed from random starts, the learned potential PET-MAD-S with D3 relaxed and varied the best of those, and DFT relaxed the lowest few. The free molecule is the lowest of up to four conformers, with its chain extended. A second search on the potential began from the lowest arrangements of the heads and their protons that it had found with ethyl tails.", "known_errors": "This kind of calculation missed our marks against measured monolayers, each of which was compared at its measured density, or else at the one with the lowest energy per molecule. For 33 layers the change of work function was off by 0.5 to 0.6 eV (69 to 87%, by the functional), mostly too negative, which is about as poor as guessing one value. Only 8 of those were measured from a clean face, and there rev-vdW-DF2 was off by 0.4 eV (56%). The tilts of 22 were off by 23° (109%), mostly too large. The thicknesses of 13 were off by 18%, and the densities of 18 by 19%, both mostly too small. The energies are unchecked. A second, harder search of 55 random layers found a packing over 0.1 eV lower for 3 of them, by up to 0.3 eV (16%). It moved their changes of work function, which depend strongly on the packing, by about 0.14 eV (12%) on average, and by up to 1.6 eV. Finer k-points moved 16 layers' energies by at most 0.02 eV (0.3% on average). The layer is a perfect crystal with at most three molecules in its cell, on a flat face. So small a cell can space the heads unevenly, which overstates a layer's crowding. A real layer has disordered chains, domains and pinholes, and may rebuild the face, as thiolates do on Cu, Ag and Au by binding adatoms. The search started from the stated form of the head, with acidic protons free to move, so another form may be lower. No barrier to forming the layer, or to its falling apart, was calculated. The energies leave out the entropy that a gas loses on binding, and any solvent, so they don't by themselves say which density forms. ", "face": {"name": "bare AlN(10-10)", "made": "The slab was cut from the bulk crystal, with 4 bilayers and a bare, relaxed back. The lowest 2 are held. It keeps the lattice constants of r²SCAN+rVV10, and was relaxed again in each layer's own cell."}, "molecule": {"formula": "C₂H₇O₃P", "smiles": "OP(=O)(O)CC", "R": "ethyl"}, "equation": "R–PO(OH)₂ → RPO₃H* + H*", "notation": "* marks what is on the face, and a negative energy is downhill from the clean face and the gas. The H* is on one of the face's anions. A tilt is from the face's normal, and the thickness runs from the clean face's highest atom to each molecule's highest, both other than H, and is averaged over the cell's molecules. The change of work function is that of the vacuum level over the face, against that under the slab. It leaves out band bending.", "layers": [{"molecules_per_nm²": 4.32, "area_per_molecule_Å²": 23.2, "molecules_in_the_cell": 2, "k_points": "2×4", "energy_of_the_equation_per_molecule_eV": {"rev-vdW-DF2": -5.75, "r²SCAN+rVV10": -6.17, "optB88-vdW": -6.03, "BEEF-vdW": -5.4}, "energy_per_area_in_rev-vdW-DF2_eV_per_nm²": -24.8, "change_of_work_function_eV": {"rev-vdW-DF2": -0.7, "r²SCAN+rVV10": -0.61, "optB88-vdW": -0.69, "BEEF-vdW": -0.52}, "thickness_Å": 4.9, "each_molecule's_bonds_to_the_face_Å": ["O–Al 1.78, O–Al 1.87, O–Al 1.87", "O–Al 1.77, O–Al 1.87, O–Al 1.87"], "packings_relaxed_with_the_potential": 480, "DFT's_other_packings_above_it_eV_per_molecule": [0.08, 0.35], "doubts": ["Some of these results are doubtful; see the notes after them."], "notes_on_the_results": {"doubts": ["Protons moved as it relaxed. In each cell the molecules have given 4 to the face, where by the equation they give 2. The values are of the relaxed structure.", "The molecules have pulled 1 Al a cell out of the face, so they may go on to etch it."]}}, {"molecules_per_nm²": 3.24, "area_per_molecule_Å²": 30.9, "molecules_in_the_cell": 1, "k_points": "3×3", "energy_of_the_equation_per_molecule_eV": {"rev-vdW-DF2": -6.7, "r²SCAN+rVV10": -7.13, "optB88-vdW": -6.95, "BEEF-vdW": -6.37}, "energy_per_area_in_rev-vdW-DF2_eV_per_nm²": -21.7, "change_of_work_function_eV": {"rev-vdW-DF2": 0.68, "r²SCAN+rVV10": 0.8, "optB88-vdW": 0.7, "BEEF-vdW": 0.89}, "thickness_Å": 4.1, "each_molecule's_bonds_to_the_face_Å": ["O–Al 1.76, O–Al 1.76"], "packings_relaxed_with_the_potential": 211, "DFT's_other_packings_above_it_eV_per_molecule": [0.03, 0.08], "notes_on_the_results": {"doubts": ["Protons moved as it relaxed. In each cell the molecules have given 2 to the face, where by the equation they give 1. The values are of the relaxed structure."]}}, {"molecules_per_nm²": 2.59, "area_per_molecule_Å²": 38.6, "molecules_in_the_cell": 2, "k_points": "2×3", "energy_of_the_equation_per_molecule_eV": {"rev-vdW-DF2": -6.57, "r²SCAN+rVV10": -6.99, "optB88-vdW": -6.81, "BEEF-vdW": -6.25}, "energy_per_area_in_rev-vdW-DF2_eV_per_nm²": -17.0, "change_of_work_function_eV": {"rev-vdW-DF2": 0.59, "r²SCAN+rVV10": 0.69, "optB88-vdW": 0.61, "BEEF-vdW": 0.77}, "thickness_Å": 4.1, "each_molecule's_bonds_to_the_face_Å": ["O–Al 1.76, O–Al 1.76", "O–Al 1.76, O–Al 1.77"], "packings_relaxed_with_the_potential": 480, "DFT's_other_packings_above_it_eV_per_molecule": [0.04, 0.06], "notes_on_the_results": {"doubts": ["Protons moved as it relaxed. In each cell the molecules have given 4 to the face, where by the equation they give 2. The values are of the relaxed structure."]}}], "between_the_densities": {"molecules_per_nm²_with_the_lowest_energy_per_molecule": {"rev-vdW-DF2": 3.24, "r²SCAN+rVV10": 3.24, "optB88-vdW": 3.24, "BEEF-vdW": 3.24}, "one_density_is_within_0.05_eV_of_the_lowest_in_every_method": true, "energy_of_each_added_molecule_eV": {"from 2.59 to 3.24 per nm²": {"rev-vdW-DF2": -7.2, "r²SCAN+rVV10": -7.7, "optB88-vdW": -7.5, "BEEF-vdW": -6.8}, "from 3.24 to 4.32 per nm²": {"rev-vdW-DF2": -2.9, "r²SCAN+rVV10": -3.3, "optB88-vdW": -3.3, "BEEF-vdW": -2.5}}, "note": "An added molecule's energy is a small difference between two layers, which magnifies their errors several times."}, "structure_of_one_layer": {"molecules_per_nm²": 4.32, "cell_Å": [[8.213, 4.386, 0.0], [-2.343, 4.386, 0.0], [0.0, 0.0, 36.0]], "atoms_Å": ["Al 4.04 2.31 1.20 held", "N 3.22 3.86 1.00 held", "Al 4.31 5.10 1.76 held", "N 3.42 6.78 1.84 held", "Al 5.47 2.94 3.68 held", "N 4.58 4.61 3.64 held", "Al 5.67 5.85 4.51 held", "N 4.78 7.53 4.53 held", "Al 6.83 3.66 6.35", "N 5.95 5.34 6.32", "Al -1.18 2.20 7.22", "N -2.07 3.88 7.24", "Al -2.36 4.41 9.02", "N -0.90 1.68 9.02", "Al 0.14 2.92 9.94", "N -0.71 4.60 9.90", "Al 6.78 3.77 1.20 held", "N 5.96 5.32 1.00 held", "Al -1.16 2.18 1.76 held", "N -2.06 3.85 1.84 held", "Al -0.01 0.02 3.68 held", "N -0.90 1.68 3.64 held", "Al 0.20 2.93 4.51 held", "N -0.70 4.60 4.53 held", "Al 1.37 0.75 6.35", "N 0.47 2.42 6.33", "Al 1.55 3.67 7.22", "N 0.66 5.35 7.27", "Al 0.48 5.88 9.12", "N 1.76 3.09 9.01", "Al 2.04 6.09 11.85", "N 2.06 6.04 10.00", "Al 1.31 0.85 1.20 held", "N 0.48 2.39 1.00 held", "Al 1.58 3.64 1.76 held", "N 0.68 5.31 1.84 held", "Al 2.73 1.48 3.68 held", "N 1.84 3.15 3.64 held", "Al 2.93 4.39 4.51 held", "N 2.04 6.07 4.53 held", "Al 4.10 2.20 6.36", "N 3.20 3.88 6.33", "Al 4.30 5.13 7.22", "N 3.41 6.80 7.26", "Al 3.08 7.24 9.10", "N 4.67 4.61 9.01", "Al 5.71 5.86 9.94", "N 4.80 7.51 9.90", "O 0.30 2.48 11.65", "P 1.40 3.07 12.60", "O 2.75 2.58 12.11", "O 1.24 4.60 12.65", "C 1.09 2.41 14.25", "C 2.18 2.82 15.24", "H 3.77 4.68 9.52", "H 1.03 1.31 14.14", "H 0.09 2.76 14.58", "H 3.16 2.44 14.91", "H 1.98 2.40 16.24", "H 2.24 3.91 15.33", "O 7.52 -1.16 12.60", "P 7.39 0.37 12.61", "O 8.42 0.96 11.59", "O 6.02 0.89 12.28", "C 7.94 0.93 14.24", "C 7.82 2.44 14.42", "H 4.62 7.81 10.87", "H 8.98 0.59 14.35", "H 7.34 0.39 14.99", "H 8.39 2.98 13.64", "H 8.20 2.75 15.41", "H 6.77 2.75 14.34", "H -0.86 4.89 10.88", "H 2.21 3.88 9.52"]}, "run_times": ["rev-vdW-DF2 relaxation of a molecule in VASP, with the learned potential PET-MAD-S choosing the steps, 4 runs (13 atoms): 267 to 463 s each on 32 vCPUs (AMD EPYC, Intel Xeon).", "single points of a molecule in VASP, in rev-vdW-DF2, optB88-vdW, BEEF-vdW (13 atoms): 203 s on 32 vCPUs (Intel Xeon).", "single points of a molecule in VASP, in r²SCAN+rVV10 (13 atoms): 279 s on 32 vCPUs (AMD EPYC).", "search over packings with the learned potential PET-MAD-S and D3, 19 runs (74 to 106 atoms): 446 to 1,604 s each on 32 vCPUs (AMD EPYC, Intel Xeon).", "rev-vdW-DF2 relaxation in VASP, with the learned potential PET-MAD-S choosing the steps, 9 runs (74 to 106 atoms): 205 to 676 s each on 32 vCPUs (AMD EPYC, Intel Xeon).", "rev-vdW-DF2 relaxation in VASP, with the learned potential PET-MAD-S choosing the steps, 9 runs (32 to 48 atoms): 211 to 1,916 s each on 16 vCPUs (AMD EPYC, Intel Xeon).", "single points in VASP, in rev-vdW-DF2, optB88-vdW, BEEF-vdW, 3 runs (74 to 106 atoms): 444 to 661 s each on 32 vCPUs (AMD EPYC, Intel Xeon).", "single points in VASP, in r²SCAN+rVV10, 6 runs (32 to 106 atoms): 230 to 1,073 s each on 32 vCPUs (AMD EPYC, Intel Xeon).", "single points in VASP, in rev-vdW-DF2, with spin, 2 runs (74 to 106 atoms): 459 to 477 s each on 32 vCPUs (AMD EPYC).", "single points in VASP, in rev-vdW-DF2, optB88-vdW, BEEF-vdW, 3 runs (32 to 48 atoms): 249 to 920 s each on 16 vCPUs (AMD EPYC).", "search over packings with the learned potential PET-MAD-S and D3, 9 runs (45 atoms): 266 to 329 s each on 16 vCPUs (AMD EPYC, Intel Xeon).", "single points in VASP, in rev-vdW-DF2, with spin (45 atoms): 204 s on 16 vCPUs (AMD EPYC)."]}